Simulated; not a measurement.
{"material": "Ia-3 Sc₂O₃(110) on Pmc2₁ ScAlN₂(110) [wurtzite (10-10)]", "family": "junctions of semiconductors and insulators", "design": {"substrate": "ScAlN2", "film": "Sc2O3", "fit": 1}, "method": "One abrupt interface between two stoichiometric slabs in vacuum, at 0 K, with the film strained to the substrate. Indices are on the axes of each space group's standard setting. Each crystal was relaxed beforehand in r²SCAN+rVV10 in VASP. The learned potential PET-MAD ranked its faces and endings, and with D3 chose the arrangement, and but for magnetic metals and some other magnets set the film's thinning and inner displacements and each slab's far face, which DFT holds as they are. r²SCAN+rVV10 in our DFT code (PAW, 480 eV, dipole correction) relaxed up to 6 Å on each side of the interface, and the same atoms of each slab alone, for up to three pairs of endings. The values are those of the pair with the highest work of separation less the cost of its two cuts, which is the potential's less what the bare slabs gain in DFT. Band edges are those of the unstrained bulk crystals in HSE06, plus any spin–orbit shift from r²SCAN in VASP, lined up by the atoms' potentials in each slab's middle, and followed to the interface along any field there.", "check_against_measurements": {"summary": "The valence offsets were compared with published measurements on 103 pairs, whatever face was measured, and the conduction offsets on 40, many of them derived from measured gaps. They were 0.91 and 0.93 eV off (root mean square). Half of the valence offsets were within 0.38 eV, but 19 missed by over 1 eV, and the worst by 3.9 eV. Sorted afterwards, those with a face that is said to be made neutral by a partly filled plane, or with a warning of a field, did no better than predicting no change, and those with a gap of over 6 eV were about 1.2 eV off. The work and the dipole are unchecked. About a fifth of the library was added after this comparison: most of its magnets, ordered alloys and semimetals, every crystal of over 24 atoms, and those with Pr, Nd or a noble gas.", "properties": {"valence offset": {"bar": "missed, with a mean error in a change of 0.92 eV, against a bar of 0.35 and 1.76 for predicting no change", "least_change_taken_as_resolved": "0.95 eV"}, "conduction offset": {"bar": "missed, with a mean error in a change of 0.70 eV, against a bar of 0.35 and 1.42 for predicting no change", "least_change_taken_as_resolved": "0.95 eV"}}}, "warnings": ["ScAlN₂ is a small ordered cell, which stands for a crystal whose mixed atoms are usually disordered. Its gap and band edges may differ from a random one's by a few tenths of an eV.", "Only those faces of Sc₂O₃ that have small cells were tried, so it may have one of lower energy.", "Nothing tests how far the two crystals would react in time, or whether this interface could be grown. Other faces, endings or oxygen contents can give very different values."], "substrate": {"formula": "ScAlN2", "space_group": "Pmc2_1", "lattice_lengths_A": [3.322, 5.916, 4.934], "face": "(110)", "cells_in_the_ending": 1, "outer_planes_before_relaxing": "ScAlN₂, ScAlN₂ at 1.0 Å, ScAlN₂ at 3.0 Å", "on_the_relaxed_bare_face": "each element's outermost atom lies at a depth of 0.0 Å for Sc, 0.1 Å for N and 0.5 Å for Al", "hse06_gap_eV": 4.21, "r2scan_rvv10_gap_without_spin_orbit_coupling_eV": 3.37, "spin_orbit_coupling_included": false, "bare_ionisation_energy_eV": 5.17, "bare_electron_affinity_eV": 0.96}, "film": {"formula": "Sc2O3", "space_group": "Ia-3", "lattice_lengths_A": [9.841, 9.841, 9.841], "face": "(110)", "cells_in_the_ending": 1, "outer_planes_before_relaxing": "Sc₃O₃, ScO₃ at 0.4 Å, ScO₃ at 1.8 Å, Sc₃O₂ at 2.1 Å", "on_the_relaxed_bare_face": "each element's outermost atom lies at a depth of 0.0 Å for O and 0.1 Å for Sc", "note": "The lattice lengths are the unstrained crystal's, and the bare levels the strained film's.", "hse06_gap_eV": 5.69, "r2scan_rvv10_gap_without_spin_orbit_coupling_eV": 4.42, "spin_orbit_coupling_included": false, "bare_ionisation_energy_eV": 6.54, "bare_electron_affinity_eV": 0.85}, "fit": "1 cell of Sc₂O₃(110) on 2 of ScAlN₂(110), with [1-1-1] along [1-11], in 66.9 Å² and 232 atoms; the film is strained by +0.3% and −2.5% in the plane and +1.0% along its normal", "values": {"valence_offset_eV": -1.54, "conduction_offset_eV": -0.07, "work_of_separation_J_per_m2": 2.38, "shortest_distance_across_A": 1.87, "interface_dipole_eV": -0.17, "alignment": "between types I and II, as the two conduction edges are nearly level"}, "standard_errors": {}, "definitions": {"valence_offset_eV": "The film's valence edge less the substrate's.", "conduction_offset_eV": "The film's conduction edge less the substrate's.", "work_of_separation_J_per_m2": "The energy to part the interface into two relaxed slabs, with the film still strained.", "shortest_distance_across_A": "The shortest distance between an atom of the substrate and one of the film.", "interface_dipole_eV": "How far joining raises the film's levels against the substrate's, from where a common vacuum level puts them."}, "search": ["the learned potential PET-MAD, with D3's dispersion, relaxed 64 placings of 2 pairs of endings, and has a work of separation of 2.50 J/m² for this one", "ScAlN₂ ends, before relaxing and in one cell of its face, in ScAlN₂, ScAlN₂ at 1.0 Å, ScAlN₂ at 3.0 Å", "Sc₂O₃ ends, before relaxing and in one cell of its face, in Sc₃O₃, ScO₃ at 0.4 Å, ScO₃ at 1.8 Å, Sc₃O₂ at 2.1 Å", "ScAlN₂'s indices are on its ordered cell's axes, and its (110) is the (10-10) face of its parent wurtzite"], "other_endings": ["in the same DFT with Sc₂O₃ ending in ScO₃, Sc₃O₂ at 0.4 Å, O at 0.6 Å, Sc₃O₃ at 2.0 Å, which ranks 0.20 J/m² behind: valence offset −1.22 eV, conduction offset +0.25 eV, dipole +0.31 eV and work of separation 2.18 J/m², with a bare ionisation energy of 6.71 eV for Sc₂O₃ and O–Al nearest across (its joined cell's furthest atom, of O, moved 1.12 Å)"], "bonding": "shortest distance across 1.87 Å (O–Al, the film's atom first); contacts within 1.17 times their covalent radii and 0.7 Å of both atoms' shortest: O–Al 3.0 per nm² at 1.87–1.95 Å, Sc–N 6.0 per nm² at 2.07–2.48 Å, O–Sc 4.5 per nm² at 2.14–2.30 Å", "structure": {"cell_A": [[4.934, 6.784, 0.0], [-4.934, 6.784, 0.0], [0.0, 0.0, 53.76]], "symbols": "N Sc Al N N Al Sc N N Sc Al N N Al Sc N N Sc Al N N Al Sc N N Sc Al N N Al Sc N N Sc Al N N Al Sc N N Sc Al N N Al Sc N N Sc Al N N Al Sc N N Sc Al N N Al Sc N N Sc Al N N Al Sc N N Sc Al N N Al Sc N N Sc Al N N Al Sc N N Sc Al N N Al Sc N N Sc Al N N Al Sc N N Sc Al N N Al Sc N O Sc O O Sc Sc O Sc O O Sc O O O Sc Sc O O O Sc O Sc O O Sc Sc O Sc O O Sc O O O Sc Sc O O O Sc O Sc O O Sc Sc O Sc O O Sc O O O Sc Sc O O O Sc O Sc O O Sc Sc O Sc O O Sc O O O Sc Sc O O O Sc O Sc O O Sc Sc O Sc O O Sc O O O Sc Sc O O O Sc O Sc O O Sc Sc O Sc O O Sc O O O Sc Sc O O O Sc", "substrate_atoms": 112, "positions_from_the_learned_potential_A": [[-0.44, 11.51, 7.15], [2.52, 4.68, 6.99], [-2.27, 8.01, 7.47], [-0.53, 7.91, 7.11], [1.93, 6.41, 7.92], [0.04, 6.36, 7.95], [-0.01, 9.66, 7.98], [-2.77, 9.68, 8.08], [4.61, 6.38, 9.92], [2.46, 6.29, 9.95], [-2.37, 9.66, 10.0], [-0.5, 9.54, 10.01], [-2.96, 8.08, 10.81], [0.08, 1.21, 10.88], [-0.01, 11.3, 10.92], [2.16, 4.48, 10.97], [-0.31, 8.01, 12.78], [-2.47, 7.97, 12.81], [2.56, 4.5, 12.85], [-0.5, 11.18, 12.91], [1.97, 2.95, 13.72], [0.09, 2.85, 13.78], [-0.0, 12.94, 13.82], [2.16, 6.12, 13.85], [-0.31, 9.64, 15.68], [-2.47, 9.59, 15.7], [2.56, 6.12, 15.75], [-0.5, 12.8, 15.81], [1.97, 4.58, 16.62], [0.09, 4.47, 16.68], [-0.0, 7.78, 16.72], [-2.77, 7.74, 16.74], [-0.31, 11.26, 18.58], [2.46, 4.44, 18.6], [-2.38, 7.75, 18.65], [-0.5, 7.64, 18.7], [1.97, 6.2, 19.51], [0.09, 6.1, 19.57], [-0.0, 9.41, 19.62], [-2.77, 9.37, 19.64], [-0.31, 12.9, 21.47], [2.46, 6.08, 21.5], [-2.38, 9.4, 21.53], [-0.51, 9.3, 21.58], [-2.99, 7.86, 22.39], [0.08, 0.93, 22.49], [-0.06, 11.06, 22.53], [2.19, 4.24, 22.55], [-0.32, 7.78, 24.27], [-2.47, 7.88, 24.35], [2.53, 4.4, 24.49], [-0.52, 10.98, 24.55], [1.9, 2.9, 25.42], [0.07, 2.48, 25.41], [0.28, 12.56, 25.58], [1.98, 6.07, 25.33], [-0.44, 4.73, 7.15], [-2.42, 4.68, 6.99], [2.67, 8.01, 7.47], [-0.53, 1.12, 7.11], [-3.0, 6.41, 7.92], [0.04, 13.14, 7.95], [-0.01, 2.88, 7.98], [2.16, 9.68, 8.08], [-0.33, 6.38, 9.92], [-2.48, 6.29, 9.95], [2.57, 9.66, 10.0], [-0.5, 2.75, 10.01], [1.97, 8.08, 10.81], [0.08, 7.99, 10.88], [-0.01, 4.52, 10.92], [-2.78, 4.48, 10.97], [-0.31, 1.23, 12.78], [2.46, 7.97, 12.81], [-2.38, 4.5, 12.85], [-0.5, 4.39, 12.91], [1.97, 9.74, 13.72], [0.09, 9.63, 13.78], [-0.0, 6.16, 13.82], [-2.77, 6.12, 13.85], [-0.31, 2.85, 15.68], [2.46, 9.59, 15.7], [-2.38, 6.12, 15.75], [-0.5, 6.02, 15.81], [-2.96, 4.58, 16.62], [0.09, 11.26, 16.68], [-0.0, 1.0, 16.72], [2.16, 7.74, 16.74], [-0.31, 4.48, 18.58], [-2.47, 4.44, 18.6], [2.56, 7.75, 18.65], [-0.5, 0.86, 18.7], [-2.96, 6.2, 19.51], [0.09, 12.88, 19.57], [-0.0, 2.63, 19.62], [2.16, 9.37, 19.64], [-0.3, 6.09, 21.48], [-2.47, 6.08, 21.51], [2.56, 9.38, 21.51], [-0.5, 2.49, 21.61], [1.97, 7.85, 22.4], [0.09, 7.74, 22.43], [0.04, 4.24, 22.53], [-2.82, 4.2, 22.45], [-0.25, 0.87, 24.44], [2.44, 7.83, 24.38], [-2.39, 4.27, 24.27], [-0.55, 4.04, 24.51], [1.85, 9.65, 25.38], [0.02, 9.32, 25.31], [-0.12, 5.87, 25.36], [-2.55, 5.97, 25.12], [-3.57, 6.81, 46.77], [0.12, 8.93, 46.52], [1.49, 10.39, 46.69], [0.78, 3.38, 46.6], [0.15, 5.22, 46.33], [0.17, 12.03, 46.34], [-0.68, 7.06, 46.58], [0.16, 1.53, 46.17], [3.7, 6.75, 46.18], [-1.17, 10.35, 46.19], [-2.29, 6.73, 45.18], [1.51, 5.46, 44.93], [1.07, 8.51, 44.84], [-1.16, 4.94, 44.88], [2.25, 10.3, 44.76], [2.26, 3.52, 44.85], [-1.16, 2.15, 44.59], [-3.82, 5.31, 44.56], [-3.41, 8.38, 44.62], [2.66, 7.14, 44.5], [-1.17, 10.24, 43.35], [0.12, 5.47, 43.22], [-1.28, 7.09, 43.28], [4.12, 6.75, 43.06], [0.12, 8.61, 42.97], [0.14, 1.84, 42.99], [1.1, 3.69, 42.95], [0.15, 11.76, 42.73], [1.54, 10.14, 42.74], [1.42, 6.96, 42.66], [-2.34, 10.08, 41.52], [-1.24, 2.08, 41.43], [-0.81, 5.14, 41.42], [-3.52, 8.3, 41.36], [-1.98, 6.92, 41.26], [2.93, 6.92, 41.26], [-3.51, 5.54, 41.16], [-0.8, 8.7, 41.1], [-1.25, 11.77, 41.09], [-2.34, 3.76, 41.0], [1.42, 6.85, 39.83], [0.14, 2.07, 39.76], [1.54, 3.69, 39.76], [1.09, 10.15, 39.58], [0.13, 12.01, 39.5], [0.13, 5.22, 39.5], [4.1, 7.08, 39.43], [0.11, 8.38, 39.24], [-1.29, 6.76, 39.25], [-1.16, 3.6, 39.17], [2.6, 6.69, 38.01], [-3.43, 5.47, 37.92], [1.06, 1.75, 37.9], [-1.17, 11.69, 37.85], [2.23, 3.53, 37.75], [2.26, 10.31, 37.75], [-1.16, 8.93, 37.64], [1.06, 5.31, 37.59], [1.5, 8.37, 37.57], [-2.34, 7.15, 37.49], [-1.17, 3.45, 36.32], [0.11, 12.24, 36.25], [3.65, 7.09, 36.24], [-0.84, 6.75, 36.07], [0.13, 1.83, 35.99], [0.13, 8.62, 35.99], [1.1, 10.48, 35.92], [0.14, 4.99, 35.73], [1.54, 3.36, 35.74], [-3.51, 6.99, 35.66], [-2.34, 3.3, 34.49], [-1.24, 8.86, 34.41], [-0.81, 11.92, 34.39], [1.42, 8.3, 34.34], [2.95, 6.92, 34.23], [-2.0, 6.92, 34.23], [1.42, 5.54, 34.13], [-0.8, 1.91, 34.08], [-1.25, 4.98, 34.06], [2.59, 3.76, 33.98], [-3.52, 6.85, 32.81], [0.14, 8.85, 32.74], [1.54, 10.48, 32.73], [1.09, 3.36, 32.55], [0.13, 5.22, 32.48], [0.13, 12.01, 32.48], [-0.84, 7.08, 32.4], [0.11, 1.6, 32.22], [3.64, 6.76, 32.23], [-1.16, 10.38, 32.15], [-2.34, 6.7, 31.01], [1.51, 5.47, 30.88], [1.06, 8.52, 30.89], [-1.17, 4.91, 30.82], [2.25, 10.3, 30.77], [2.26, 3.51, 30.72], [-1.16, 2.16, 30.65], [1.06, 12.08, 30.59], [-3.44, 8.38, 30.58], [2.6, 7.17, 30.51], [-1.16, 10.17, 29.3], [0.13, 5.45, 29.24], [-1.23, 7.08, 29.27], [4.04, 6.83, 29.05], [0.14, 8.61, 28.95], [0.15, 1.86, 28.95], [1.09, 3.72, 28.88], [0.06, 11.77, 28.83], [1.65, 10.03, 28.75], [1.4, 6.98, 28.58], [-2.35, 10.01, 27.4], [-0.92, 2.09, 27.02], [-0.73, 5.23, 27.3], [-3.34, 8.23, 27.71], [-2.09, 6.82, 27.41], [2.84, 6.85, 27.26], [-3.55, 5.45, 27.44], [-0.66, 8.72, 26.94], [-1.2, 11.85, 27.16], [-2.26, 3.73, 27.08]], "relaxed_positions_A": [[-0.44, 11.51, 7.15], [2.52, 4.68, 6.99], [-2.27, 8.01, 7.47], [-0.53, 7.91, 7.11], [1.93, 6.41, 7.92], [0.04, 6.36, 7.95], [-0.01, 9.66, 7.98], [-2.77, 9.68, 8.08], [4.61, 6.38, 9.92], [2.46, 6.29, 9.95], [-2.37, 9.66, 10.0], [-0.5, 9.54, 10.01], [-2.96, 8.08, 10.81], [0.08, 1.21, 10.88], [-0.01, 11.3, 10.92], [2.16, 4.48, 10.97], [-0.31, 8.01, 12.78], [-2.47, 7.97, 12.81], [2.56, 4.5, 12.85], [-0.5, 11.18, 12.91], [1.97, 2.95, 13.72], [0.09, 2.85, 13.78], [-0.0, 12.94, 13.82], [2.16, 6.12, 13.85], [-0.31, 9.64, 15.68], [-2.47, 9.59, 15.7], [2.56, 6.12, 15.75], [-0.5, 12.8, 15.81], [1.97, 4.58, 16.62], [0.09, 4.47, 16.68], [-0.0, 7.78, 16.72], [-2.77, 7.74, 16.74], [-0.31, 11.26, 18.58], [2.46, 4.44, 18.6], [-2.38, 7.75, 18.65], [-0.5, 7.64, 18.7], [1.97, 6.2, 19.51], [0.09, 6.1, 19.57], [-0.0, 9.41, 19.62], [-2.77, 9.37, 19.64], [-0.32, 12.89, 21.47], [2.46, 6.08, 21.5], [-2.38, 9.4, 21.53], [-0.5, 9.3, 21.59], [-2.98, 7.86, 22.39], [0.09, 0.92, 22.49], [-0.06, 11.06, 22.53], [2.18, 4.24, 22.55], [-0.32, 7.78, 24.28], [-2.47, 7.88, 24.35], [2.53, 4.39, 24.49], [-0.52, 10.97, 24.55], [1.9, 2.89, 25.43], [0.07, 2.47, 25.4], [0.28, 12.56, 25.58], [1.99, 6.06, 25.34], [-0.44, 4.73, 7.15], [-2.42, 4.68, 6.99], [2.67, 8.01, 7.47], [-0.53, 1.12, 7.11], [-3.0, 6.41, 7.92], [0.04, 13.14, 7.95], [-0.01, 2.88, 7.98], [2.16, 9.68, 8.08], [-0.33, 6.38, 9.92], [-2.48, 6.29, 9.95], [2.57, 9.66, 10.0], [-0.5, 2.75, 10.01], [1.97, 8.08, 10.81], [0.08, 7.99, 10.88], [-0.01, 4.52, 10.92], [-2.78, 4.48, 10.97], [-0.31, 1.23, 12.78], [2.46, 7.97, 12.81], [-2.38, 4.5, 12.85], [-0.5, 4.39, 12.91], [1.97, 9.74, 13.72], [0.09, 9.63, 13.78], [-0.0, 6.16, 13.82], [-2.77, 6.12, 13.85], [-0.31, 2.85, 15.68], [2.46, 9.59, 15.7], [-2.38, 6.12, 15.75], [-0.5, 6.02, 15.81], [-2.96, 4.58, 16.62], [0.09, 11.26, 16.68], [-0.0, 1.0, 16.72], [2.16, 7.74, 16.74], [-0.31, 4.48, 18.58], [-2.47, 4.44, 18.6], [2.56, 7.75, 18.65], [-0.5, 0.86, 18.7], [-2.96, 6.2, 19.51], [0.09, 12.88, 19.57], [-0.0, 2.63, 19.62], [2.16, 9.37, 19.64], [-0.3, 6.09, 21.48], [-2.48, 6.08, 21.51], [2.56, 9.38, 21.51], [-0.49, 2.49, 21.61], [1.98, 7.85, 22.4], [0.09, 7.74, 22.43], [0.03, 4.24, 22.53], [-2.83, 4.2, 22.45], [-0.26, 0.86, 24.43], [2.44, 7.83, 24.38], [-2.39, 4.26, 24.27], [-0.55, 4.03, 24.52], [1.85, 9.65, 25.38], [0.02, 9.31, 25.31], [-0.12, 5.88, 25.37], [-2.56, 5.96, 25.12], [-3.57, 6.79, 46.78], [0.12, 8.91, 46.54], [1.49, 10.37, 46.7], [0.79, 3.36, 46.61], [0.15, 5.19, 46.35], [0.17, 12.01, 46.35], [-0.68, 7.03, 46.59], [0.17, 1.5, 46.18], [3.71, 6.72, 46.19], [-1.16, 10.33, 46.21], [-2.29, 6.7, 45.19], [1.51, 5.44, 44.94], [1.07, 8.49, 44.85], [-1.15, 4.92, 44.89], [2.26, 10.28, 44.77], [2.26, 3.49, 44.86], [-1.16, 2.13, 44.6], [-3.82, 5.29, 44.57], [-3.41, 8.35, 44.63], [2.67, 7.12, 44.52], [-1.17, 10.22, 43.37], [0.12, 5.45, 43.23], [-1.28, 7.06, 43.29], [4.12, 6.73, 43.08], [0.13, 8.59, 42.98], [0.14, 1.82, 43.0], [1.1, 3.67, 42.96], [0.15, 11.74, 42.75], [1.54, 10.12, 42.75], [1.43, 6.94, 42.68], [-2.34, 10.06, 41.53], [-1.24, 2.05, 41.45], [-0.81, 5.11, 41.43], [-3.51, 8.28, 41.38], [-1.98, 6.9, 41.27], [2.93, 6.9, 41.27], [-3.51, 5.52, 41.17], [-0.8, 8.67, 41.11], [-1.24, 11.74, 41.1], [-2.34, 3.74, 41.01], [1.42, 6.83, 39.85], [0.15, 2.04, 39.77], [1.55, 3.67, 39.77], [1.1, 10.13, 39.59], [0.13, 11.98, 39.52], [0.13, 5.2, 39.52], [4.1, 7.06, 39.44], [0.11, 8.36, 39.26], [-1.29, 6.73, 39.26], [-1.16, 3.57, 39.18], [2.6, 6.66, 38.02], [-3.43, 5.44, 37.93], [1.06, 1.73, 37.92], [-1.17, 11.67, 37.86], [2.23, 3.5, 37.76], [2.26, 10.29, 37.76], [-1.16, 8.91, 37.65], [1.06, 5.29, 37.6], [1.5, 8.35, 37.59], [-2.34, 7.13, 37.5], [-1.16, 3.43, 36.33], [0.11, 12.22, 36.26], [3.65, 7.06, 36.26], [-0.84, 6.73, 36.08], [0.13, 1.81, 36.0], [0.13, 8.59, 36.0], [1.1, 10.46, 35.93], [0.15, 4.97, 35.74], [1.54, 3.34, 35.75], [-3.51, 6.97, 35.67], [-2.34, 3.27, 34.5], [-1.24, 8.84, 34.42], [-0.81, 11.9, 34.41], [1.42, 8.28, 34.35], [2.96, 6.9, 34.25], [-2.0, 6.9, 34.25], [1.42, 5.52, 34.14], [-0.8, 1.89, 34.09], [-1.24, 4.96, 34.07], [2.6, 3.74, 33.99], [-3.51, 6.83, 32.82], [0.15, 8.83, 32.75], [1.55, 10.45, 32.74], [1.1, 3.34, 32.56], [0.13, 5.2, 32.49], [0.13, 11.99, 32.49], [-0.83, 7.06, 32.42], [0.11, 1.57, 32.23], [3.65, 6.73, 32.24], [-1.16, 10.36, 32.16], [-2.33, 6.67, 31.01], [1.51, 5.45, 30.9], [1.06, 8.5, 30.9], [-1.16, 4.88, 30.84], [2.25, 10.28, 30.76], [2.26, 3.49, 30.72], [-1.16, 2.14, 30.67], [1.06, 12.06, 30.61], [-3.44, 8.35, 30.59], [2.6, 7.15, 30.51], [-1.16, 10.14, 29.31], [0.13, 5.43, 29.24], [-1.23, 7.06, 29.28], [4.05, 6.8, 29.06], [0.14, 8.59, 28.95], [0.15, 1.84, 28.96], [1.09, 3.7, 28.89], [0.06, 11.75, 28.82], [1.65, 10.01, 28.75], [1.41, 6.96, 28.6], [-2.35, 9.99, 27.4], [-0.93, 2.06, 27.02], [-0.73, 5.21, 27.31], [-3.33, 8.21, 27.72], [-2.09, 6.81, 27.4], [2.85, 6.82, 27.27], [-3.54, 5.43, 27.43], [-0.65, 8.69, 26.94], [-1.21, 11.83, 27.17], [-2.25, 3.72, 27.07]], "largest_force_eV_per_A": 0.059}, "run_times": ["structure search with the learned potential PET-MAD and D3 (232 atoms): 757 s on 16 vCPUs (AMD EPYC).", "r²SCAN+rVV10 potentials and edges of a bulk crystal in our DFT code, 2 runs (8 to 40 atoms): 4 to 10 s each on 16 vCPUs (AMD EPYC, Intel Xeon).", "HSE06 band edges of a bulk crystal in our DFT code (8 atoms): 5 s on 16 vCPUs (AMD EPYC).", "HSE06 band edges of a bulk crystal in our DFT code (40 atoms): 41 s on 60 vCPUs (AMD EPYC).", "r²SCAN+rVV10 relaxation of a slab in our DFT code, 5 runs (112 to 232 atoms): 57 to 525 s each on 16 vCPUs (AMD EPYC, Intel Xeon).", "r²SCAN+rVV10 single point of a slab in our DFT code, 2 runs (232 atoms): 195 to 316 s each on 60 vCPUs (AMD EPYC, Intel Xeon).", "r²SCAN+rVV10 single point of a slab in our DFT code, 3 runs (112 to 120 atoms): 62 to 141 s each on 16 vCPUs (AMD EPYC)."]}